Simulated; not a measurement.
{"material": "Fm-3m PbTe(110) on P31c Si₃N₄(10-10)", "family": "junctions of semiconductors and insulators", "design": {"substrate": "Si3N4 P31c", "film": "PbTe", "fit": 1}, "method": "One abrupt interface between two stoichiometric slabs in vacuum, at 0 K, with the film strained to the substrate. Indices are on the axes of each space group's standard setting. Each crystal was relaxed beforehand in r²SCAN+rVV10 in VASP. The learned potential PET-MAD ranked its faces and endings, and with D3 chose the arrangement, and but for magnetic metals and some other magnets set the film's thinning and inner displacements and each slab's far face, which DFT holds as they are. r²SCAN+rVV10 in our DFT code (PAW, 480 eV, dipole correction) relaxed up to 6 Å on each side of the interface, and the same atoms of each slab alone, for up to three pairs of endings. The values are those of the pair with the highest work of separation less the cost of its two cuts, which is the potential's less what the bare slabs gain in DFT. Band edges are those of the unstrained bulk crystals in HSE06, plus any spin–orbit shift, lined up by the atoms' potentials in each slab's middle, and followed to the interface along any field there. The spin–orbit shifts of PbTe are HSE06's own, on that build. They're how far the whole zone's edges move, against the mean potential, when the coupling is turned on.", "check_against_measurements": {"summary": "The valence offsets were compared with published measurements on 103 pairs, whatever face was measured, and the conduction offsets on 40, many of them derived from measured gaps. They were 0.91 and 0.93 eV off (root mean square). Half of the valence offsets were within 0.38 eV, but 19 missed by over 1 eV, and the worst by 3.9 eV. Sorted afterwards, those with a face that is said to be made neutral by a partly filled plane, or with a warning of a field, did no better than predicting no change, and those with a gap of over 6 eV were about 1.2 eV off. The work and the dipole are unchecked. About a fifth of the library was added after this comparison: most of its magnets, ordered alloys and semimetals, every crystal of over 24 atoms, and those with Pr, Nd or a noble gas.", "properties": {"valence offset": {"bar": "missed, with a mean error in a change of 0.92 eV, against a bar of 0.35 and 1.76 for predicting no change", "least_change_taken_as_resolved": "0.95 eV"}, "conduction offset": {"bar": "missed, with a mean error in a change of 0.70 eV, against a bar of 0.35 and 1.42 for predicting no change", "least_change_taken_as_resolved": "0.95 eV"}}}, "known_limit": "Our DFT code often warns that a k-mesh, which is shifted off Γ, lacks the crystal's symmetry. For 107 bulk crystals with that warning, the HSE06 gaps were within 0.1 eV of VASP's. Its effect on the slabs is untested.", "warnings": ["Only those faces of Si₃N₄ that have small cells were tried, so it may have one of lower energy.", "Nothing tests how far the two crystals would react in time, or whether this interface could be grown. Other faces, endings or oxygen contents can give very different values."], "caution": "Some of these results are doubtful; see the notes after them.", "substrate": {"formula": "Si3N4", "space_group": "P31c", "lattice_lengths_A": [7.744, 7.744, 5.614], "face": "(10-10)", "cells_in_the_ending": 1, "outer_planes_before_relaxing": "Si, SiN at 0.7 Å, N₄ at 1.2 Å, Si at 1.7 Å (the cut goes through a plane of Si₂, and leaves it partly filled, with Si)", "on_the_relaxed_bare_face": "each element's outermost atom lies at a depth of 0.0 Å for Si and 0.1 Å for N", "hse06_gap_eV": 6.14, "r2scan_rvv10_gap_without_spin_orbit_coupling_eV": 5.31, "spin_orbit_coupling_included": false, "bare_ionisation_energy_eV": 6.66, "bare_electron_affinity_eV": 0.52}, "film": {"formula": "PbTe", "space_group": "Fm-3m", "lattice_lengths_A": [6.508, 6.508, 6.508], "face": "(110)", "cells_in_the_ending": 1, "outer_planes_before_relaxing": "PbTe, PbTe at 2.3 Å", "on_the_relaxed_bare_face": "each element's outermost atom lies at a depth of 0.0 Å for Te and 0.2 Å for Pb", "note": "The lattice lengths are the unstrained crystal's, and the bare levels the strained film's.", "hse06_gap_eV": 0.2, "r2scan_rvv10_gap_without_spin_orbit_coupling_eV": 1.03, "spin_orbit_coupling_included": true, "bare_ionisation_energy_eV": 4.72, "bare_electron_affinity_eV": 4.52}, "fit": "3 cells of PbTe(110) on 2 of Si₃N₄(10-10), with [1-1-2] along [1-210], in 86.9 Å² and 228 atoms; the film is strained by −0.4% and −2.8% in the plane and +1.1% along its normal", "values": {"valence_offset_eV": 1.84, "conduction_offset_eV": -4.1, "work_of_separation_J_per_m2": 1.38, "shortest_distance_across_A": 2.23, "interface_dipole_eV": -0.11, "alignment": "straddling (type I), with the lower conduction edge in PbTe and the higher valence edge in PbTe"}, "standard_errors": {}, "definitions": {"valence_offset_eV": "The film's valence edge less the substrate's.", "conduction_offset_eV": "The film's conduction edge less the substrate's.", "work_of_separation_J_per_m2": "The energy to part the interface into two relaxed slabs, with the film still strained.", "shortest_distance_across_A": "The shortest distance between an atom of the substrate and one of the film.", "interface_dipole_eV": "How far joining raises the film's levels against the substrate's, from where a common vacuum level puts them."}, "search": ["the learned potential PET-MAD, with D3's dispersion, relaxed 32 placings of 2 pairs of endings, and has a work of separation of 1.50 J/m² for this one", "Si₃N₄ ends, before relaxing and in one cell of its face, in Si, SiN at 0.7 Å, N₄ at 1.2 Å, Si at 1.7 Å (the cut goes through a plane of Si₂, and leaves it partly filled, with Si)", "PbTe ends, before relaxing and in one cell of its face, in PbTe, PbTe at 2.3 Å"], "other_endings": ["in the same DFT with Si₃N₄ ending in N₂, Si₂N at 0.5 Å, Si at 1.1 Å, Si at 1.7 Å (the cut goes through a plane of N₄, and leaves it partly filled, with N₂), which ranks 0.89 J/m² behind: valence offset +1.83 eV, conduction offset −4.11 eV, dipole −1.89 eV and work of separation 0.71 J/m², with a bare ionisation energy of 8.44 eV for Si₃N₄ and Te–N nearest across (its joined cell's furthest atom, of Te, moved 1.54 Å; less sure, for a rearranged joined cell and a rearranged bare slab)"], "bonding": "shortest distance across 2.23 Å (Pb–N, the film's atom first); contacts within 1.17 times their covalent radii and 0.7 Å of both atoms' shortest: Pb–N 3.5 per nm² at 2.23–2.33 Å, Te–Si 2.3 per nm² at 2.45–2.54 Å, Pb–Si 1.2 per nm² at 2.72 Å", "structure": {"cell_A": [[0.0, 7.744, 0.0], [-11.227, 0.0, 0.0], [0.0, 0.0, 56.0]], "symbols": "Si Si N N N N N Si Si Si Si N N N N N N Si Si Si Si N N N N N Si Si Si Si N N N N N Si Si Si Si N N N N N N Si Si Si Si N N N N N Si Si Si Si N N N N N Si Si Si Si N N N N N N Si Si Si Si N N N N N Si Si Si Si N N N N N Si Si Si Si N N N N N N Si Si Si Si N N N N N Si Si Si Si N N N N N Si Si Si Si N N N N N N Si Si Si Si N N N N N Si Si Si Si N N N N N Si Si Si Si N N N N N N Si Si Si Si N N N N N Si Si Pb Te Pb Te Pb Te Pb Te Pb Te Pb Te Pb Te Pb Te Pb Te Pb Te Pb Te Pb Te Pb Te Pb Te Pb Te Pb Te Pb Te Pb Te Pb Te Pb Te Pb Te Pb Te Pb Te Pb Te Pb Te Pb Te Pb Te Pb Te Pb Te Pb Te", "substrate_atoms": 168, "positions_from_the_learned_potential_A": [[-0.04, 0.75, 6.77], [-2.97, 2.34, 7.4], [-4.02, 1.05, 6.92], [-1.34, 1.63, 7.25], [-3.43, 3.83, 7.05], [-5.53, 6.88, 7.27], [-2.66, 6.31, 7.62], [-3.93, 7.31, 7.88], [-1.16, 6.42, 8.39], [-1.21, 1.58, 9.06], [-2.96, 4.72, 8.37], [-1.27, 4.86, 9.06], [-2.72, 2.3, 9.22], [-4.03, 7.73, 9.55], [-1.15, 7.7, 9.56], [-5.45, 2.43, 9.55], [-4.15, 4.97, 9.68], [-0.03, 4.11, 9.99], [-4.01, 1.61, 10.08], [-4.0, 6.41, 10.63], [-1.17, 7.4, 11.23], [-5.39, 6.51, 11.65], [-2.6, 6.5, 11.63], [-0.32, 3.87, 11.72], [-4.08, 1.69, 11.8], [-1.28, 1.16, 12.1], [-0.0, 2.3, 12.37], [-0.0, 5.22, 12.76], [-2.81, 1.35, 12.92], [-2.81, 6.17, 13.31], [-4.08, 5.03, 13.58], [-1.28, 5.56, 13.88], [-3.12, 7.74, 13.96], [-5.4, 2.66, 14.06], [-2.59, 2.63, 14.08], [-3.97, 3.56, 14.5], [-1.17, 2.56, 15.07], [-1.17, 5.5, 15.62], [-2.81, 0.22, 15.65], [-1.28, 1.03, 15.89], [-2.59, 6.32, 16.17], [-3.97, 3.87, 16.2], [-1.16, 3.87, 16.2], [-5.4, 6.32, 16.22], [-4.08, 1.03, 16.5], [-0.0, 0.22, 16.74], [-3.97, 5.5, 16.77], [-3.97, 2.56, 17.32], [-1.17, 3.56, 17.89], [-5.4, 2.63, 18.31], [-2.59, 2.66, 18.33], [-0.32, 0.0, 18.43], [-4.08, 5.56, 18.51], [-1.28, 5.03, 18.81], [-0.0, 6.17, 19.08], [-0.0, 1.35, 19.47], [-2.81, 5.22, 19.63], [-2.81, 2.3, 20.02], [-4.08, 1.16, 20.29], [-1.28, 1.7, 20.57], [-3.14, 3.88, 20.67], [-5.39, 6.51, 20.76], [-2.57, 6.49, 20.77], [-3.97, 7.41, 21.16], [-1.16, 6.43, 21.78], [-1.16, 1.65, 22.29], [-2.81, 4.11, 22.36], [-1.28, 4.92, 22.65], [-2.6, 2.45, 22.83], [-3.96, 7.73, 22.83], [-1.18, 0.03, 22.86], [-5.5, 2.38, 23.2], [-4.01, 4.89, 23.3], [-0.02, 4.11, 23.56], [-3.95, 1.6, 23.38], [-3.94, 6.47, 24.0], [-1.13, 7.45, 24.56], [-5.47, 6.25, 24.77], [-2.7, 6.87, 25.13], [-0.42, 3.76, 25.19], [-4.09, 1.57, 25.11], [-1.29, 1.09, 25.6], [-0.03, 2.24, 25.82], [-2.93, 0.68, 26.01], [-5.66, 0.75, 6.77], [-8.59, 2.34, 7.4], [-9.63, 1.05, 6.92], [-6.95, 1.63, 7.25], [-9.04, 3.83, 7.05], [-11.15, 6.88, 7.27], [-8.28, 6.31, 7.62], [-9.55, 7.31, 7.88], [-6.77, 6.42, 8.39], [-6.82, 1.58, 9.06], [-8.57, 4.72, 8.37], [-6.88, 4.86, 9.06], [-8.33, 2.3, 9.22], [-9.64, 7.73, 9.55], [-6.77, 7.7, 9.56], [-11.06, 2.43, 9.55], [-9.76, 4.97, 9.68], [-5.64, 4.11, 9.99], [-9.63, 1.61, 10.08], [-9.61, 6.41, 10.63], [-6.79, 7.4, 11.23], [-11.0, 6.51, 11.65], [-8.21, 6.5, 11.63], [-5.93, 3.87, 11.72], [-9.7, 1.69, 11.8], [-6.89, 1.16, 12.1], [-5.61, 2.3, 12.37], [-5.61, 5.22, 12.76], [-8.42, 1.35, 12.92], [-8.42, 6.17, 13.31], [-9.7, 5.03, 13.58], [-6.89, 5.56, 13.88], [-8.74, 7.74, 13.96], [-11.01, 2.66, 14.06], [-8.2, 2.63, 14.08], [-9.59, 3.56, 14.5], [-6.78, 2.56, 15.07], [-6.78, 5.5, 15.62], [-8.42, 0.22, 15.65], [-6.89, 1.03, 15.89], [-8.2, 6.32, 16.17], [-9.58, 3.87, 16.2], [-6.78, 3.87, 16.2], [-11.01, 6.32, 16.22], [-9.7, 1.03, 16.5], [-5.61, 0.22, 16.74], [-9.59, 5.5, 16.77], [-9.59, 2.56, 17.32], [-6.78, 3.56, 17.89], [-11.01, 2.63, 18.31], [-8.2, 2.66, 18.33], [-5.93, 0.0, 18.43], [-9.7, 5.56, 18.51], [-6.89, 5.03, 18.81], [-5.61, 6.17, 19.08], [-5.61, 1.35, 19.47], [-8.42, 5.22, 19.63], [-8.42, 2.3, 20.02], [-9.7, 1.16, 20.29], [-6.87, 1.72, 20.61], [-8.72, 3.88, 20.69], [-11.01, 6.52, 20.76], [-8.2, 6.5, 20.76], [-9.59, 7.42, 21.2], [-6.79, 6.43, 21.76], [-6.81, 1.63, 22.34], [-8.42, 4.1, 22.4], [-6.92, 4.96, 22.69], [-8.23, 2.44, 22.9], [-9.62, 7.73, 22.88], [-6.8, 7.73, 22.85], [-11.02, 2.49, 22.9], [-9.68, 4.88, 23.29], [-5.67, 4.58, 23.87], [-9.64, 1.61, 23.43], [-9.65, 6.43, 24.09], [-6.8, 7.29, 24.53], [-11.08, 6.5, 24.98], [-8.34, 6.81, 25.12], [-6.0, 3.78, 25.35], [-9.75, 1.6, 25.18], [-6.85, 1.0, 25.47], [-5.72, 2.18, 25.04], [-8.51, 0.64, 25.94], [-5.44, 6.64, 49.04], [-7.3, 1.46, 49.23], [-5.44, 2.75, 47.1], [-7.31, 5.33, 46.96], [-5.44, 6.62, 44.54], [-7.31, 1.46, 44.54], [-9.18, 0.17, 42.21], [-7.31, 5.33, 42.21], [-5.44, 6.62, 39.89], [-3.56, 4.04, 39.89], [-5.44, 2.75, 37.56], [-7.31, 5.33, 37.56], [-5.44, 6.62, 35.24], [-7.31, 1.46, 35.24], [-5.44, 2.75, 32.91], [-7.31, 5.33, 32.91], [-5.49, 6.47, 30.56], [-3.55, 4.06, 30.74], [-4.87, 4.99, 26.9], [-7.38, 5.31, 28.42], [-1.7, 1.47, 49.04], [-3.56, 4.04, 49.23], [-1.69, 5.33, 47.1], [-3.56, 0.17, 46.96], [-1.69, 1.46, 44.54], [-3.56, 4.04, 44.54], [-5.44, 2.75, 42.21], [-3.56, 0.17, 42.21], [-1.69, 1.46, 39.89], [-11.05, 6.62, 39.89], [-1.69, 5.33, 37.56], [-3.56, 0.17, 37.56], [-1.69, 1.46, 35.24], [-3.56, 4.04, 35.24], [-1.69, 5.33, 32.91], [-3.56, 0.17, 32.91], [-1.8, 1.42, 30.44], [-11.1, 6.58, 30.69], [-0.79, 5.32, 26.73], [-3.89, 0.65, 28.27], [-9.18, 4.05, 49.04], [-11.05, 6.62, 49.23], [-9.18, 0.17, 47.1], [-11.05, 2.75, 46.96], [-9.18, 4.04, 44.54], [-11.05, 6.62, 44.54], [-1.69, 5.33, 42.21], [-11.05, 2.75, 42.21], [-9.18, 4.04, 39.89], [-7.31, 1.46, 39.89], [-9.18, 0.17, 37.56], [-11.05, 2.75, 37.56], [-9.18, 4.04, 35.24], [-11.05, 6.62, 35.24], [-9.18, 0.17, 32.91], [-11.05, 2.75, 32.91], [-9.14, 4.04, 30.63], [-7.29, 1.46, 30.68], [-9.04, 0.18, 28.6], [-11.03, 2.67, 28.32]], "relaxed_positions_A": [[-0.04, 0.75, 6.77], [-2.97, 2.34, 7.4], [-4.02, 1.05, 6.92], [-1.34, 1.63, 7.25], [-3.43, 3.83, 7.05], [-5.53, 6.88, 7.27], [-2.66, 6.31, 7.62], [-3.93, 7.31, 7.88], [-1.16, 6.42, 8.39], [-1.21, 1.58, 9.06], [-2.96, 4.72, 8.37], [-1.27, 4.86, 9.06], [-2.72, 2.3, 9.22], [-4.03, 7.73, 9.55], [-1.15, 7.7, 9.56], [-5.45, 2.43, 9.55], [-4.15, 4.97, 9.68], [-0.03, 4.11, 9.99], [-4.01, 1.61, 10.08], [-4.0, 6.41, 10.63], [-1.17, 7.4, 11.23], [-5.39, 6.51, 11.65], [-2.6, 6.5, 11.63], [-0.32, 3.87, 11.72], [-4.08, 1.69, 11.8], [-1.28, 1.16, 12.1], [-0.0, 2.3, 12.37], [-0.0, 5.22, 12.76], [-2.81, 1.35, 12.92], [-2.81, 6.17, 13.31], [-4.08, 5.03, 13.58], [-1.28, 5.56, 13.88], [-3.12, 7.74, 13.96], [-5.4, 2.66, 14.06], [-2.59, 2.63, 14.08], [-3.97, 3.56, 14.5], [-1.17, 2.56, 15.07], [-1.17, 5.5, 15.62], [-2.81, 0.22, 15.65], [-1.28, 1.03, 15.89], [-2.59, 6.32, 16.17], [-3.97, 3.87, 16.2], [-1.16, 3.87, 16.2], [-5.4, 6.32, 16.22], [-4.08, 1.03, 16.5], [-0.0, 0.22, 16.74], [-3.97, 5.5, 16.77], [-3.97, 2.56, 17.32], [-1.17, 3.56, 17.89], [-5.4, 2.63, 18.31], [-2.59, 2.66, 18.33], [-0.32, 0.0, 18.43], [-4.08, 5.56, 18.51], [-1.28, 5.03, 18.81], [-0.0, 6.17, 19.08], [-0.0, 1.35, 19.47], [-2.81, 5.22, 19.63], [-2.81, 2.3, 20.02], [-4.08, 1.16, 20.29], [-1.28, 1.7, 20.57], [-3.13, 3.88, 20.67], [-5.4, 6.51, 20.76], [-2.57, 6.5, 20.77], [-3.97, 7.41, 21.16], [-1.16, 6.43, 21.79], [-1.16, 1.65, 22.3], [-2.81, 4.11, 22.37], [-1.29, 4.93, 22.65], [-2.6, 2.46, 22.83], [-3.96, 7.73, 22.83], [-1.17, 0.03, 22.87], [-5.51, 2.38, 23.22], [-4.02, 4.9, 23.31], [-0.02, 4.12, 23.57], [-3.95, 1.6, 23.39], [-3.93, 6.48, 24.01], [-1.13, 7.46, 24.57], [-5.46, 6.25, 24.79], [-2.7, 6.87, 25.15], [-0.4, 3.77, 25.2], [-4.1, 1.55, 25.11], [-1.3, 1.11, 25.61], [-0.04, 2.26, 25.84], [-2.93, 0.69, 26.02], [-5.66, 0.75, 6.77], [-8.59, 2.34, 7.4], [-9.63, 1.05, 6.92], [-6.95, 1.63, 7.25], [-9.04, 3.83, 7.05], [-11.15, 6.88, 7.27], [-8.28, 6.31, 7.62], [-9.55, 7.31, 7.88], [-6.77, 6.42, 8.39], [-6.82, 1.58, 9.06], [-8.57, 4.72, 8.37], [-6.88, 4.86, 9.06], [-8.33, 2.3, 9.22], [-9.64, 7.73, 9.55], [-6.77, 7.7, 9.56], [-11.06, 2.43, 9.55], [-9.76, 4.97, 9.68], [-5.64, 4.11, 9.99], [-9.63, 1.61, 10.08], [-9.61, 6.41, 10.63], [-6.79, 7.4, 11.23], [-11.0, 6.51, 11.65], [-8.21, 6.5, 11.63], [-5.93, 3.87, 11.72], [-9.7, 1.69, 11.8], [-6.89, 1.16, 12.1], [-5.61, 2.3, 12.37], [-5.61, 5.22, 12.76], [-8.42, 1.35, 12.92], [-8.42, 6.17, 13.31], [-9.7, 5.03, 13.58], [-6.89, 5.56, 13.88], [-8.74, 7.74, 13.96], [-11.01, 2.66, 14.06], [-8.2, 2.63, 14.08], [-9.59, 3.56, 14.5], [-6.78, 2.56, 15.07], [-6.78, 5.5, 15.62], [-8.42, 0.22, 15.65], [-6.89, 1.03, 15.89], [-8.2, 6.32, 16.17], [-9.58, 3.87, 16.2], [-6.78, 3.87, 16.2], [-11.01, 6.32, 16.22], [-9.7, 1.03, 16.5], [-5.61, 0.22, 16.74], [-9.59, 5.5, 16.77], [-9.59, 2.56, 17.32], [-6.78, 3.56, 17.89], [-11.01, 2.63, 18.31], [-8.2, 2.66, 18.33], [-5.93, 0.0, 18.43], [-9.7, 5.56, 18.51], [-6.89, 5.03, 18.81], [-5.61, 6.17, 19.08], [-5.61, 1.35, 19.47], [-8.42, 5.22, 19.63], [-8.42, 2.3, 20.02], [-9.7, 1.16, 20.29], [-6.87, 1.72, 20.61], [-8.71, 3.88, 20.7], [-11.01, 6.52, 20.77], [-8.2, 6.5, 20.77], [-9.59, 7.42, 21.21], [-6.8, 6.43, 21.77], [-6.81, 1.63, 22.35], [-8.42, 4.1, 22.41], [-6.92, 4.96, 22.72], [-8.24, 2.44, 22.91], [-9.62, 7.73, 22.89], [-6.8, 7.73, 22.87], [-11.03, 2.49, 22.92], [-9.69, 4.88, 23.3], [-5.67, 4.59, 23.89], [-9.65, 1.62, 23.44], [-9.67, 6.43, 24.09], [-6.78, 7.29, 24.54], [-11.08, 6.5, 25.0], [-8.34, 6.83, 25.13], [-5.98, 3.79, 25.38], [-9.75, 1.6, 25.21], [-6.85, 1.02, 25.5], [-5.71, 2.19, 25.05], [-8.51, 0.65, 25.9], [-5.41, 6.71, 48.98], [-7.27, 1.53, 49.16], [-5.4, 2.82, 47.03], [-7.27, 5.4, 46.9], [-5.4, 6.69, 44.47], [-7.27, 1.53, 44.47], [-9.14, 0.24, 42.15], [-7.27, 5.4, 42.15], [-5.4, 6.69, 39.82], [-3.53, 4.11, 39.82], [-5.4, 2.82, 37.5], [-7.27, 5.4, 37.5], [-5.4, 6.69, 35.17], [-7.27, 1.53, 35.17], [-5.4, 2.82, 32.84], [-7.27, 5.4, 32.84], [-5.45, 6.52, 30.57], [-3.5, 4.15, 30.64], [-4.84, 5.03, 26.93], [-7.4, 5.34, 28.37], [-1.66, 1.54, 48.98], [-3.53, 4.11, 49.16], [-1.66, 5.4, 47.03], [-3.53, 0.24, 46.9], [-1.66, 1.53, 44.47], [-3.53, 4.11, 44.47], [-5.4, 2.82, 42.15], [-3.53, 0.24, 42.15], [-1.66, 1.53, 39.82], [-11.02, 6.69, 39.82], [-1.66, 5.4, 37.5], [-3.53, 0.24, 37.5], [-1.66, 1.53, 35.17], [-3.53, 4.11, 35.17], [-1.66, 5.4, 32.84], [-3.53, 0.24, 32.84], [-1.8, 1.52, 30.42], [-10.93, 6.73, 30.27], [-0.83, 5.32, 26.75], [-3.88, 0.68, 28.28], [-9.15, 4.13, 48.98], [-11.01, 6.69, 49.16], [-9.15, 0.24, 47.03], [-11.01, 2.82, 46.9], [-9.14, 4.11, 44.47], [-11.02, 6.69, 44.47], [-1.66, 5.4, 42.15], [-11.02, 2.82, 42.15], [-9.14, 4.11, 39.82], [-7.27, 1.53, 39.82], [-9.14, 0.24, 37.5], [-11.02, 2.82, 37.5], [-9.14, 4.11, 35.17], [-11.02, 6.69, 35.17], [-9.14, 0.24, 32.84], [-11.02, 2.82, 32.84], [-9.12, 4.11, 30.66], [-7.23, 1.55, 30.53], [-8.88, 0.22, 28.56], [-10.97, 2.69, 28.33]], "largest_force_eV_per_A": 0.037}, "notes_on_the_results": {"warnings": ["Alone, the slab of Si₃N₄ has states deep in its gap, as a face that isn't fully reconstructed does. Its bare levels, the dipole and the work may therefore be far from a real surface's, and so may the line-up where the crystals hardly bond.", "Spin–orbit coupling may close or invert PbTe's gap, so its edges may be out by a few tenths of an eV.", "The joined cell has rearranged, moving an atom of Pb in PbTe by 2.6 Å, and another search could end elsewhere.", "The crystals have begun to react or mix, and the values include that. These atoms have lost at least half of their shortest bonds to their own crystal, and are bonded to the other: 1 Pb of PbTe (from Te to N).", "The comparison with measurements had no search of the whole zone, and took every spin–orbit shift from r²SCAN, so it doesn't test how the edges of PbTe are found here."]}, "run_times": ["structure search with the learned potential PET-MAD and D3 (228 atoms): 960 s on 16 vCPUs (AMD EPYC).", "r²SCAN+rVV10 potentials and edges of a bulk crystal in our DFT code, 2 runs (2 to 28 atoms): 8 s each on 16 vCPUs (AMD EPYC, Intel Xeon).", "HSE06 band edges of a bulk crystal in our DFT code, 2 runs (2 to 28 atoms): 7 to 12 s each on 16 vCPUs (AMD EPYC).", "r²SCAN+rVV10 relaxation of a slab in our DFT code, 5 runs (60 to 228 atoms): 64 to 1,262 s each on 16 vCPUs (AMD EPYC, Intel Xeon).", "r²SCAN+rVV10 single point of a slab in our DFT code, 5 runs (60 to 228 atoms): 56 to 408 s each on 16 vCPUs (AMD EPYC, Intel Xeon).", "HSE06 band edges of Si₃N₄, at listed points and over the zone, in our DFT code (28 atoms): 23 s on 16 vCPUs (AMD EPYC).", "HSE06 band edges of PbTe, at listed points and over the zone, in our DFT code (2 atoms): 8 s on 16 vCPUs (AMD EPYC).", "HSE06 band edges of PbTe over the zone, without and with spin–orbit coupling, each started from r²SCAN, in our DFT code (2 atoms): 23 s on 16 vCPUs (Intel Xeon)."]}